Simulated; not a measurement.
{"formula": "Ra2ZrSe4", "space_group": "I4/mmm", "property": "effective masses", "method": {"name": "r²SCAN+rVV10 without spin–orbit coupling or phonons, as the bare bands' conductivity masses, averaged over each edge's carriers at 300 K", "program": "The DFT code and BoltzTraP2 26.3.1", "known_error": "In our tests against HSE06 with spin–orbit coupling, r²SCAN's mean masses were 8% off for the electrons of 12 semiconductors and 13% off for the holes of nine, which were mostly too light."}, "notes": ["A carrier's mass is the harmonic mean over directions.", "The distance to the next band is the least at one k-point, among the states within 0.1 eV of the edge.", "Spin–orbit coupling on its heavy atoms can change the masses markedly.", "Values are capped at 50 mₑ. A heavier mass is only rough, and the interpolation's noise can make it far too light.", "Coordinates of k are in the reciprocal axes of the conventional cell.", "The remaining notes are on the crystal's structure and ground state.", "Nearly all the compounds of Ra from which the hull is built are copies of like elements' compounds, so a missing competing phase is likelier than usual."], "caution": "Some of these results are doubtful; see the notes after them.", "structure": {"cell": {"a": 5.201, "c": 16.778}, "sites": [["Ra", "4e", 0, 0, 0.3582], ["Zr", "2a", 0, 0, 0], ["Se", "4c", 0, 0.5, 0], ["Se", "4e", 0, 0, 0.1622]], "relaxed_in": "r²SCAN+rVV10", "starting_structure": "a guess, made by putting other elements into another crystal's structure, with its cell estimated from like compounds, by learned potentials and a fit to DFT's volumes"}, "values": {"electron_mass_mₑ": 0.26, "electron_masses_by_direction_mₑ": {"in the ab plane": 0.17, "along c": "over 50"}, "electron_density_of_states_mass_mₑ": 0.86, "effective_density_of_conduction_states_at_300_K_per_cm3": 2e+19, "conduction_bottom_at": "Γ", "distance_to_the_next_conduction_band_eV": 0.86, "hole_mass_mₑ": 0.92, "hole_masses_by_direction_mₑ": {"in the ab plane": 1.1, "along c": 0.71}, "hole_density_of_states_mass_mₑ": 2.9, "effective_density_of_valence_states_at_300_K_per_cm3": 1.2e+20, "valence_top_at": "zone-boundary point k = (0.5, 0.5, 0)", "distance_to_the_next_valence_band_eV": 0.0}, "ground_state": {"method": "r²SCAN+rVV10", "program": "dft", "energy_above_hull_meV_per_atom": 0, "magnetic_order": "none"}, "notes_on_the_results": {"notes": ["Electrons, whose edge lies at Γ: 0.17 mₑ in the ab plane and 1800 along c, with a harmonic mean of 0.26. Their density-of-states mass, with all bands and valleys, is 0.86 mₑ. At the edge's own wavevector, the next band lies 0.96 eV higher. Among the states within 0.1 eV of the edge, that vertical distance falls to about 0.86 eV.", "With spin–orbit coupling the valence top is at Γ, so the holes' masses may differ from these.", "The remaining notes are on the crystal's structure and ground state.", "At its size, the gap in r²SCAN+rVV10 is typically 20 to 40% too narrow, by our tests, and can be under half the real one."]}, "run_times": {"this_property": ["r²SCAN+rVV10 single point with band energies (7 atoms, 100 k-points, bands at 30 k-points): 35 s on 4 vCPUs (Intel Xeon).", "r²SCAN+rVV10 single point with band energies, 5 runs (7 atoms, 100 k-points): from 12 s (bands at 251 k-points) to 32 s (bands at 248 k-points) on 16 vCPUs, summing to 1.7 min.", "BoltzTraP2, band interpolation and Boltzmann transport (7 atoms, 4 bands, 679 irreducible k-points): 13 s on 4 vCPUs (Intel Xeon).", "Together these used 31 vCPU-minutes."]}}